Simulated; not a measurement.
{"material": "P2/c YTaO₄(010) on Pnma BaCu₂S₂(100)", "family": "junctions of semiconductors and insulators", "design": {"substrate": "BaCu2S2", "film": "YTaO4", "fit": 1}, "method": "One abrupt interface between two stoichiometric slabs in vacuum, at 0 K, with the film strained to the substrate. Indices are on the axes of each space group's standard setting. Each crystal was relaxed beforehand in r²SCAN+rVV10 in VASP. The learned potential PET-MAD ranked its faces and endings, and with D3 chose the arrangement, and but for magnetic metals and some other magnets set the film's thinning and inner displacements and each slab's far face, which DFT holds as they are. r²SCAN+rVV10 in our DFT code (PAW, 480 eV, dipole correction) relaxed up to 6 Å on each side of the interface, and the same atoms of each slab alone, for up to three pairs of endings. The values are those of the pair with the highest work of separation less the cost of its two cuts, which is the potential's less what the bare slabs gain in DFT. Band edges are those of the unstrained bulk crystals in HSE06, plus any spin–orbit shift from r²SCAN in VASP, lined up by the atoms' potentials in each slab's middle, and followed to the interface along any field there.", "check_against_measurements": {"summary": "The valence offsets were compared with published measurements on 103 pairs, whatever face was measured, and the conduction offsets on 40, many of them derived from measured gaps. They were 0.91 and 0.93 eV off (root mean square). Half of the valence offsets were within 0.38 eV, but 19 missed by over 1 eV, and the worst by 3.9 eV. Sorted afterwards, those with a face that is said to be made neutral by a partly filled plane, or with a warning of a field, did no better than predicting no change, and those with a gap of over 6 eV were about 1.2 eV off. The work and the dipole are unchecked. About a fifth of the library was added after this comparison: most of its magnets, ordered alloys and semimetals, every crystal of over 24 atoms, and those with Pr, Nd or a noble gas.", "properties": {"valence offset": {"bar": "missed, with a mean error in a change of 0.92 eV, against a bar of 0.35 and 1.76 for predicting no change", "least_change_taken_as_resolved": "0.95 eV"}, "conduction offset": {"bar": "missed, with a mean error in a change of 0.70 eV, against a bar of 0.35 and 1.42 for predicting no change", "least_change_taken_as_resolved": "0.95 eV"}}}, "warnings": ["Nothing tests how far the two crystals would react in time, or whether this interface could be grown. Other faces, endings or oxygen contents can give very different values."], "substrate": {"formula": "BaCu2S2", "space_group": "Pnma", "lattice_lengths_A": [9.189, 4.003, 10.32], "face": "(100)", "cells_in_the_ending": 1, "outer_planes_before_relaxing": "Cu₂, S at 0.6 Å, S at 0.9 Å, Cu₂ at 1.4 Å", "on_the_relaxed_bare_face": "each element's outermost atom lies at a depth of 0.0 Å for Cu, 0.2 Å for S and 2.7 Å for Ba", "hse06_gap_eV": 2.03, "r2scan_rvv10_gap_without_spin_orbit_coupling_eV": 1.29, "spin_orbit_coupling_included": true, "bare_ionisation_energy_eV": 5.65, "bare_electron_affinity_eV": 3.62}, "film": {"formula": "YTaO4", "space_group": "P2/c", "lattice_lengths_A": [5.108, 5.432, 5.293], "face": "(010)", "cells_in_the_ending": 1, "outer_planes_before_relaxing": "O₂, Y at 0.8 Å, Ta at 1.2 Å, O₂ at 1.9 Å", "on_the_relaxed_bare_face": "each element's outermost atom lies at a depth of 0.0 Å for O, 1.0 Å for Y and 1.1 Å for Ta", "note": "The lattice lengths are the unstrained crystal's, and the bare levels the strained film's.", "hse06_gap_eV": 5.63, "r2scan_rvv10_gap_without_spin_orbit_coupling_eV": 4.56, "spin_orbit_coupling_included": true, "bare_ionisation_energy_eV": 8.79, "bare_electron_affinity_eV": 3.15}, "fit": "3 cells of YTaO₄(010) on 2 of BaCu₂S₂(100), with [10-1] along [010], in 82.6 Å² and 244 atoms; the film is strained by +3.9% and −1.3% in the plane and −1.2% along its normal", "values": {"valence_offset_eV": -3.66, "conduction_offset_eV": -0.05, "work_of_separation_J_per_m2": 0.74, "shortest_distance_across_A": 1.94, "interface_dipole_eV": -0.52, "alignment": "between types I and II, as the two conduction edges are nearly level"}, "standard_errors": {}, "definitions": {"valence_offset_eV": "The film's valence edge less the substrate's.", "conduction_offset_eV": "The film's conduction edge less the substrate's.", "work_of_separation_J_per_m2": "The energy to part the interface into two relaxed slabs, with the film still strained.", "shortest_distance_across_A": "The shortest distance between an atom of the substrate and one of the film.", "interface_dipole_eV": "How far joining raises the film's levels against the substrate's, from where a common vacuum level puts them."}, "search": ["the learned potential PET-MAD, with D3's dispersion, relaxed 30 placings of 3 pairs of endings, and has a work of separation of 0.88 J/m² for this one", "BaCu₂S₂ ends, before relaxing and in one cell of its face, in Cu₂, S at 0.6 Å, S at 0.9 Å, Cu₂ at 1.4 Å", "YTaO₄ ends, before relaxing and in one cell of its face, in O₂, Y at 0.8 Å, Ta at 1.2 Å, O₂ at 1.9 Å"], "other_endings": ["in the same DFT with BaCu₂S₂ ending in S, Ba₂ at 0.9 Å, S at 1.7 Å, Cu₂ at 2.5 Å, which ranks 0.04 J/m² behind: valence offset −4.01 eV, conduction offset −0.41 eV, dipole +1.00 eV and work of separation 0.70 J/m², with a bare ionisation energy of 3.77 eV for BaCu₂S₂ and O–Ba nearest across (its joined cell's furthest atom, of Y, moved 0.48 Å; less sure, for a field in a slab)", "in the same DFT with BaCu₂S₂ ending in Ba, S at 0.8 Å, Cu₂ at 1.6 Å, S at 2.0 Å (the cut goes through a plane of Ba₂, and leaves it partly filled, with Ba), which ranks 0.28 J/m² behind: valence offset −4.52 eV, conduction offset −0.92 eV, dipole +0.80 eV and work of separation 0.47 J/m², with a bare ionisation energy of 3.46 eV for BaCu₂S₂ and Y–S nearest across (its joined cell's furthest atom, of Cu, moved 0.97 Å)"], "bonding": "shortest distance across 1.94 Å (O–Cu, the film's atom first); contacts within 1.17 times their covalent radii and 0.7 Å of both atoms' shortest: O–Cu 4.8 per nm² at 1.94–2.07 Å, Y–S 2.4 per nm² at 3.18–3.39 Å", "structure": {"cell_A": [[-8.006, 0.0, 0.0], [-4.003, -10.32, 0.0], [0.0, 0.0, 57.6]], "symbols": "S Ba Ba S Cu Cu S S Cu Cu S Ba Ba S Cu Cu S S Cu Cu S Ba Ba S Cu Cu S S Cu Cu S Ba Ba S Cu Cu S S Cu Cu S Ba Ba S Cu Cu S S Cu Cu S Ba Ba S Cu Cu S S Cu Cu S Ba Ba S Cu Cu S S Cu Cu S Ba Ba S Cu Cu S S Cu Cu S Ba Ba S Cu Cu S S Cu Cu S Ba Ba S Cu Cu S S Cu Cu O O Y Ta O O O O Ta Y O O O O Y Ta O O O O Ta Y O O O O Y Ta O O O O Ta Y O O O O Y Ta O O O O Ta Y O O O O Y Ta O O O O Ta Y O O O O Y Ta O O O O Ta Y O O O O Y Ta O O O O Ta Y O O O O Y Ta O O O O Ta Y O O O O Y Ta O O O O Ta Y O O O O Y Ta O O O O Ta Y O O O O Y Ta O O O O Ta Y O O O O Y Ta O O O O Ta Y O O", "substrate_atoms": 100, "positions_from_the_learned_potential_A": [[-5.01, -5.57, 6.6], [-7.01, -3.52, 7.3], [-5.0, -8.39, 7.62], [-7.01, -0.4, 8.16], [-5.02, -5.57, 8.92], [-5.0, -1.2, 9.06], [-7.0, -6.9, 9.6], [-5.0, -3.42, 9.87], [-7.01, -9.21, 10.21], [-7.02, -4.68, 10.48], [-5.0, -9.92, 11.14], [-7.01, -1.82, 11.88], [-5.0, -6.99, 12.08], [-7.01, -4.74, 12.84], [-5.0, -9.87, 13.53], [-5.0, -4.0, 13.77], [-7.01, -8.59, 14.11], [-5.0, -1.73, 14.46], [-7.01, -6.32, 14.8], [-7.01, -0.45, 15.04], [-5.0, -5.58, 15.73], [-7.01, -3.33, 16.49], [-5.0, -8.49, 16.67], [-7.01, -0.42, 17.43], [-5.0, -5.61, 18.13], [-5.0, -1.16, 18.37], [-7.01, -6.89, 18.7], [-5.0, -3.43, 19.06], [-7.01, -9.16, 19.39], [-7.01, -4.71, 19.63], [-5.0, -9.9, 20.32], [-7.01, -1.83, 21.09], [-5.0, -6.99, 21.27], [-7.01, -4.74, 22.03], [-5.0, -9.87, 22.72], [-5.0, -4.0, 22.96], [-7.01, -8.59, 23.3], [-5.0, -1.73, 23.65], [-7.01, -6.38, 24.04], [-7.01, -0.5, 24.25], [-4.97, -5.6, 24.83], [-7.01, -3.45, 25.69], [-5.0, -8.58, 25.84], [-7.01, -0.51, 26.81], [-4.94, -5.75, 27.26], [-5.02, -1.38, 27.56], [-7.01, -6.93, 27.44], [-5.07, -3.58, 28.21], [-7.03, -8.97, 28.45], [-7.0, -4.86, 28.44], [-9.01, -5.57, 6.6], [-3.01, -3.52, 7.3], [-9.01, -8.39, 7.62], [-3.0, -0.4, 8.16], [-9.02, -5.57, 8.92], [-1.0, -1.2, 9.06], [-3.0, -6.9, 9.6], [-9.01, -3.42, 9.87], [-11.01, -9.21, 10.21], [-3.01, -4.68, 10.48], [-9.01, -9.92, 11.14], [-3.0, -1.82, 11.88], [-9.01, -6.99, 12.08], [-3.0, -4.74, 12.84], [-9.01, -9.87, 13.53], [-9.01, -4.0, 13.77], [-11.01, -8.59, 14.11], [-1.0, -1.73, 14.46], [-3.0, -6.32, 14.8], [-3.0, -0.45, 15.04], [-9.01, -5.58, 15.73], [-3.0, -3.33, 16.49], [-9.01, -8.49, 16.67], [-3.0, -0.42, 17.43], [-9.01, -5.61, 18.13], [-1.0, -1.16, 18.37], [-3.0, -6.89, 18.7], [-9.01, -3.43, 19.06], [-11.01, -9.16, 19.39], [-3.0, -4.71, 19.63], [-9.01, -9.9, 20.32], [-3.0, -1.83, 21.09], [-9.01, -6.99, 21.27], [-3.0, -4.74, 22.03], [-9.01, -9.87, 22.72], [-9.01, -4.0, 22.96], [-11.01, -8.59, 23.3], [-1.0, -1.73, 23.65], [-3.0, -6.39, 24.0], [-3.0, -0.53, 24.0], [-9.04, -5.6, 24.83], [-3.01, -3.34, 25.7], [-9.01, -8.57, 25.83], [-3.0, -0.41, 27.13], [-9.08, -5.76, 27.27], [-0.99, -1.4, 27.57], [-3.0, -7.0, 27.85], [-8.95, -3.6, 28.23], [-10.99, -9.27, 28.36], [-3.01, -4.64, 28.46], [-4.97, -7.32, 51.0], [-5.07, -10.24, 51.0], [-9.03, -8.78, 50.02], [-5.02, -8.78, 49.88], [-11.14, -8.79, 49.17], [-6.91, -8.77, 49.17], [-8.89, -7.01, 48.35], [-5.16, -7.11, 48.35], [-7.02, -7.06, 47.69], [-3.02, -0.18, 47.33], [-7.41, -8.44, 46.49], [-6.64, -5.68, 46.49], [-4.63, -7.41, 45.63], [-5.41, -10.15, 45.63], [-9.02, -8.78, 44.78], [-5.02, -8.78, 44.4], [-11.16, -8.82, 43.69], [-6.88, -8.74, 43.69], [-8.89, -7.02, 43.04], [-5.16, -7.1, 43.03], [-7.02, -7.06, 42.32], [-3.02, -0.18, 41.94], [-7.41, -8.43, 41.1], [-6.63, -5.69, 41.1], [-4.63, -7.41, 40.26], [-5.41, -10.15, 40.27], [-9.02, -8.78, 39.42], [-5.02, -8.78, 39.04], [-11.16, -8.82, 38.32], [-6.88, -8.74, 38.33], [-8.89, -7.02, 37.67], [-5.16, -7.1, 37.67], [-7.02, -7.06, 36.96], [-3.02, -0.18, 36.58], [-7.41, -8.43, 35.74], [-6.63, -5.69, 35.73], [-4.63, -7.4, 34.84], [-5.39, -10.15, 34.84], [-9.03, -8.78, 34.06], [-5.01, -8.77, 33.66], [-11.16, -8.82, 32.96], [-6.89, -8.71, 32.99], [-8.93, -7.07, 32.15], [-5.12, -7.08, 32.15], [-7.02, -7.06, 31.53], [-3.02, -0.2, 31.38], [-7.07, -8.54, 30.35], [-6.96, -5.64, 30.36], [-4.97, -0.44, 51.0], [-5.07, -3.36, 51.0], [-1.02, -1.9, 50.02], [-5.02, -1.9, 49.88], [-3.13, -1.91, 49.17], [-6.91, -1.89, 49.17], [-0.88, -0.13, 48.35], [-5.16, -0.23, 48.35], [-7.02, -0.18, 47.69], [-7.02, -3.62, 47.33], [-7.41, -1.56, 46.49], [-10.64, -9.12, 46.49], [-4.63, -0.53, 45.63], [-5.41, -3.27, 45.63], [-1.02, -1.9, 44.78], [-5.02, -1.9, 44.4], [-3.16, -1.94, 43.69], [-6.88, -1.86, 43.69], [-0.88, -0.14, 43.04], [-5.16, -0.22, 43.03], [-7.02, -0.18, 42.32], [-7.02, -3.62, 41.94], [-7.41, -1.55, 41.1], [-10.63, -9.13, 41.1], [-4.63, -0.53, 40.26], [-5.41, -3.27, 40.27], [-1.02, -1.9, 39.42], [-5.02, -1.9, 39.04], [-3.16, -1.94, 38.32], [-6.88, -1.86, 38.33], [-0.88, -0.14, 37.67], [-5.16, -0.22, 37.67], [-7.02, -0.18, 36.96], [-7.02, -3.62, 36.58], [-7.41, -1.55, 35.74], [-10.63, -9.13, 35.73], [-4.64, -0.53, 34.86], [-5.42, -3.28, 34.87], [-1.01, -1.91, 34.07], [-5.04, -1.91, 33.68], [-3.15, -1.96, 33.04], [-6.9, -1.84, 32.99], [-0.91, -0.18, 32.19], [-5.13, -0.19, 32.2], [-7.03, -0.22, 31.54], [-7.03, -3.59, 31.24], [-7.08, -1.59, 30.34], [-10.96, -9.11, 30.32], [-8.97, -3.88, 51.0], [-9.07, -6.8, 51.0], [-5.02, -5.34, 50.02], [-9.02, -5.34, 49.88], [-7.14, -5.35, 49.17], [-2.91, -5.33, 49.17], [-4.89, -3.57, 48.35], [-9.16, -3.67, 48.35], [-3.02, -3.62, 47.69], [-3.02, -7.06, 47.33], [-3.4, -5.0, 46.49], [-2.64, -2.24, 46.49], [-8.63, -3.97, 45.63], [-9.41, -6.71, 45.63], [-5.02, -5.34, 44.78], [-9.02, -5.34, 44.4], [-7.16, -5.38, 43.69], [-2.88, -5.3, 43.69], [-4.88, -3.58, 43.04], [-9.16, -3.66, 43.03], [-3.02, -3.62, 42.32], [-3.02, -7.06, 41.94], [-3.41, -4.99, 41.1], [-2.63, -2.25, 41.1], [-8.63, -3.97, 40.26], [-9.41, -6.71, 40.27], [-5.02, -5.34, 39.42], [-9.02, -5.34, 39.04], [-7.16, -5.38, 38.32], [-2.88, -5.3, 38.33], [-4.88, -3.58, 37.67], [-9.16, -3.66, 37.67], [-3.02, -3.62, 36.96], [-3.02, -7.06, 36.58], [-3.41, -4.99, 35.74], [-2.63, -2.25, 35.73], [-8.63, -3.98, 34.85], [-9.4, -6.72, 34.84], [-5.02, -5.33, 34.05], [-9.03, -5.34, 33.66], [-7.16, -5.43, 32.97], [-2.88, -5.28, 33.0], [-4.92, -3.58, 32.2], [-9.12, -3.6, 32.19], [-3.01, -3.56, 31.55], [-3.02, -7.06, 31.24], [-3.09, -5.04, 30.43], [-2.96, -2.13, 30.4]], "relaxed_positions_A": [[-5.01, -5.57, 6.6], [-7.01, -3.52, 7.3], [-5.0, -8.39, 7.62], [-7.01, -0.4, 8.16], [-5.02, -5.57, 8.92], [-5.0, -1.2, 9.06], [-7.0, -6.9, 9.6], [-5.0, -3.42, 9.87], [-7.01, -9.21, 10.21], [-7.02, -4.68, 10.48], [-5.0, -9.92, 11.14], [-7.01, -1.82, 11.88], [-5.0, -6.99, 12.08], [-7.01, -4.74, 12.84], [-5.0, -9.87, 13.53], [-5.0, -4.0, 13.77], [-7.01, -8.59, 14.11], [-5.0, -1.73, 14.46], [-7.01, -6.32, 14.8], [-7.01, -0.45, 15.04], [-5.0, -5.58, 15.73], [-7.01, -3.33, 16.49], [-5.0, -8.49, 16.67], [-7.01, -0.42, 17.43], [-5.0, -5.61, 18.13], [-5.0, -1.16, 18.37], [-7.01, -6.89, 18.7], [-5.0, -3.43, 19.06], [-7.01, -9.16, 19.39], [-7.01, -4.71, 19.63], [-5.0, -9.9, 20.32], [-7.01, -1.83, 21.09], [-5.0, -6.99, 21.27], [-7.01, -4.74, 22.03], [-5.0, -9.87, 22.72], [-5.0, -4.0, 22.96], [-7.01, -8.59, 23.3], [-5.0, -1.73, 23.65], [-7.01, -6.35, 24.03], [-7.01, -0.51, 24.2], [-4.97, -5.6, 24.86], [-7.01, -3.44, 25.72], [-5.0, -8.59, 25.85], [-7.01, -0.53, 26.84], [-4.89, -5.73, 27.27], [-5.04, -1.37, 27.64], [-7.01, -6.96, 27.45], [-5.09, -3.57, 28.3], [-7.04, -8.97, 28.5], [-6.99, -4.92, 28.44], [-9.01, -5.57, 6.6], [-3.01, -3.52, 7.3], [-9.01, -8.39, 7.62], [-3.0, -0.4, 8.16], [-9.02, -5.57, 8.92], [-1.0, -1.2, 9.06], [-3.0, -6.9, 9.6], [-9.01, -3.42, 9.87], [-11.01, -9.21, 10.21], [-3.01, -4.68, 10.48], [-9.01, -9.92, 11.14], [-3.0, -1.82, 11.88], [-9.01, -6.99, 12.08], [-3.0, -4.74, 12.84], [-9.01, -9.87, 13.53], [-9.01, -4.0, 13.77], [-11.01, -8.59, 14.11], [-1.0, -1.73, 14.46], [-3.0, -6.32, 14.8], [-3.0, -0.45, 15.04], [-9.01, -5.58, 15.73], [-3.0, -3.33, 16.49], [-9.01, -8.49, 16.67], [-3.0, -0.42, 17.43], [-9.01, -5.61, 18.13], [-1.0, -1.16, 18.37], [-3.0, -6.89, 18.7], [-9.01, -3.43, 19.06], [-11.01, -9.16, 19.39], [-3.0, -4.71, 19.63], [-9.01, -9.9, 20.32], [-3.0, -1.83, 21.09], [-9.01, -6.99, 21.27], [-3.0, -4.74, 22.03], [-9.01, -9.87, 22.72], [-9.01, -4.0, 22.96], [-11.01, -8.59, 23.3], [-1.0, -1.73, 23.65], [-3.0, -6.36, 23.99], [-3.0, -0.52, 23.95], [-9.04, -5.6, 24.87], [-3.0, -3.31, 25.72], [-9.01, -8.59, 25.84], [-2.99, -0.44, 27.23], [-9.12, -5.73, 27.29], [-0.96, -1.4, 27.67], [-3.0, -6.99, 27.99], [-8.92, -3.6, 28.34], [-10.98, -9.26, 28.35], [-3.01, -4.54, 28.48], [-4.97, -7.3, 51.0], [-5.07, -10.22, 51.0], [-9.03, -8.76, 50.02], [-5.02, -8.76, 49.88], [-11.14, -8.77, 49.17], [-6.91, -8.75, 49.17], [-8.89, -6.99, 48.35], [-5.16, -7.09, 48.34], [-7.03, -7.04, 47.69], [-3.02, -0.16, 47.33], [-7.41, -8.42, 46.49], [-6.64, -5.66, 46.49], [-4.63, -7.39, 45.62], [-5.41, -10.13, 45.63], [-9.03, -8.76, 44.78], [-5.02, -8.76, 44.4], [-11.16, -8.8, 43.69], [-6.89, -8.72, 43.69], [-8.89, -7.0, 43.04], [-5.16, -7.08, 43.03], [-7.02, -7.04, 42.32], [-3.02, -0.16, 41.94], [-7.41, -8.41, 41.1], [-6.63, -5.67, 41.1], [-4.63, -7.39, 40.26], [-5.41, -10.13, 40.27], [-9.03, -8.76, 39.42], [-5.02, -8.76, 39.04], [-11.16, -8.8, 38.32], [-6.89, -8.72, 38.33], [-8.89, -7.0, 37.67], [-5.16, -7.08, 37.67], [-7.02, -7.04, 36.96], [-3.02, -0.16, 36.58], [-7.41, -8.41, 35.73], [-6.63, -5.67, 35.73], [-4.63, -7.38, 34.85], [-5.4, -10.13, 34.86], [-9.04, -8.76, 34.04], [-5.0, -8.75, 33.66], [-11.15, -8.81, 32.98], [-6.89, -8.68, 33.02], [-8.95, -7.02, 32.16], [-5.11, -7.08, 32.16], [-7.03, -7.04, 31.56], [-3.03, -0.17, 31.35], [-7.11, -8.51, 30.38], [-6.94, -5.64, 30.38], [-4.97, -0.42, 51.0], [-5.07, -3.34, 51.0], [-1.02, -1.88, 50.02], [-5.02, -1.88, 49.88], [-3.14, -1.89, 49.17], [-6.91, -1.87, 49.17], [-0.89, -0.11, 48.35], [-5.16, -0.21, 48.34], [-7.03, -0.16, 47.69], [-7.03, -3.6, 47.33], [-7.41, -1.54, 46.49], [-10.64, -9.1, 46.49], [-4.63, -0.51, 45.62], [-5.41, -3.25, 45.63], [-1.02, -1.88, 44.78], [-5.02, -1.88, 44.4], [-3.16, -1.92, 43.69], [-6.89, -1.84, 43.69], [-0.88, -0.12, 43.04], [-5.16, -0.2, 43.03], [-7.02, -0.16, 42.32], [-7.02, -3.6, 41.94], [-7.41, -1.53, 41.1], [-10.64, -9.11, 41.1], [-4.63, -0.51, 40.26], [-5.41, -3.25, 40.27], [-1.02, -1.88, 39.42], [-5.02, -1.88, 39.04], [-3.16, -1.92, 38.32], [-6.89, -1.84, 38.33], [-0.88, -0.12, 37.67], [-5.16, -0.2, 37.67], [-7.02, -0.16, 36.96], [-7.02, -3.6, 36.58], [-7.41, -1.53, 35.73], [-10.64, -9.11, 35.73], [-4.64, -0.51, 34.87], [-5.42, -3.26, 34.88], [-1.01, -1.89, 34.05], [-5.04, -1.89, 33.67], [-3.15, -1.94, 33.06], [-6.91, -1.81, 33.01], [-0.92, -0.14, 32.2], [-5.12, -0.18, 32.22], [-7.03, -0.2, 31.56], [-7.03, -3.58, 31.16], [-7.09, -1.56, 30.35], [-10.94, -9.11, 30.33], [-8.97, -3.86, 51.0], [-9.08, -6.78, 51.0], [-5.02, -5.32, 50.02], [-9.03, -5.32, 49.88], [-7.14, -5.33, 49.17], [-2.91, -5.31, 49.17], [-4.89, -3.55, 48.35], [-9.16, -3.65, 48.34], [-3.02, -3.6, 47.69], [-3.02, -7.04, 47.33], [-3.41, -4.98, 46.49], [-2.64, -2.22, 46.49], [-8.63, -3.95, 45.62], [-9.41, -6.69, 45.63], [-5.02, -5.32, 44.78], [-9.02, -5.32, 44.4], [-7.16, -5.36, 43.69], [-2.88, -5.28, 43.69], [-4.88, -3.56, 43.04], [-9.16, -3.64, 43.03], [-3.02, -3.6, 42.32], [-3.02, -7.04, 41.94], [-3.41, -4.97, 41.1], [-2.63, -2.23, 41.1], [-8.63, -3.95, 40.26], [-9.41, -6.69, 40.27], [-5.02, -5.32, 39.42], [-9.02, -5.32, 39.04], [-7.16, -5.36, 38.32], [-2.88, -5.28, 38.33], [-4.88, -3.56, 37.67], [-9.16, -3.64, 37.67], [-3.02, -3.6, 36.96], [-3.02, -7.04, 36.58], [-3.41, -4.97, 35.73], [-2.63, -2.23, 35.73], [-8.63, -3.96, 34.86], [-9.41, -6.7, 34.85], [-5.02, -5.31, 34.02], [-9.03, -5.32, 33.65], [-7.15, -5.43, 33.0], [-2.89, -5.23, 33.04], [-4.94, -3.54, 32.22], [-9.11, -3.6, 32.21], [-3.01, -3.54, 31.57], [-3.02, -7.05, 31.17], [-3.11, -5.01, 30.46], [-2.96, -2.11, 30.43]], "largest_force_eV_per_A": 0.059}, "run_times": ["structure search with the learned potential PET-MAD and D3 (244 atoms): 417 s on 16 vCPUs (Intel Xeon).", "r²SCAN+rVV10 potentials and edges of a bulk crystal in our DFT code, 2 runs (12 to 20 atoms): 4 to 8 s each on 16 vCPUs (AMD EPYC).", "HSE06 band edges of a bulk crystal in our DFT code (20 atoms): 9 s on 60 vCPUs (AMD EPYC).", "HSE06 band edges of a bulk crystal in our DFT code (12 atoms): 12 s on 16 vCPUs (AMD EPYC).", "r²SCAN+rVV10 relaxation of a slab in our DFT code, 7 runs (100 to 244 atoms): 78 to 1,275 s each on 16 vCPUs (AMD EPYC, Intel Xeon).", "r²SCAN+rVV10 single point of a slab in our DFT code, 7 runs (100 to 244 atoms): 60 to 586 s each on 16 vCPUs (AMD EPYC, Intel Xeon)."]}